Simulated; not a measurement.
{"formula": "Ta3AsP6O24", "space_group": "R3", "property": "spontaneous polarisation and its reversal", "method": {"name": "r²SCAN, by the Berry phase along a path from a relaxed non-polar structure, at 0 K", "program": "The DFT code, with our own scripts for that structure, the path, the branch and the barrier", "known_error": "The error of these figures isn't known, since our tests against measurement counted no such run."}, "notes": ["Of six far references that were found, DFT was given only the two that a learned potential, PET-OMat, chose after relaxing each itself. No value here is the potential's.", "References were sought only in the crystal's primitive cell. An antipolar order that needs a larger cell wasn't tried, and could lie far lower, even below the crystal.", "The search can miss a real ferroelectric, as in our tests it did NaNO₂, which reverses by turning its groups.", "The values leave out spin–orbit coupling.", "The remaining notes are on the crystal's structure and ground state.", "In a wide-gap oxide of Ti, V, Nb, Ta, Mo or W, the gap in r²SCAN is typically 0 to 15% below the measured edge of absorption, by our tests."], "caution": "Some of these results are doubtful; see the notes after them.", "values": {"spontaneous_polarisation_μC_per_cm2": null, "switching_barrier_upper_bound_meV_per_atom": null, "polar_well_depth_upper_bound_meV_per_atom": null, "ideal_switching_field_upper_bound_MV_per_cm": null}, "structure": {"cell": {"a": 8.644, "c": 22.398}, "sites": [["Ta", "3a", 0, 0, 0], ["Ta", "3a", 0, 0, 0.215], ["Ta", "3a", 0, 0, 0.4963], ["As", "3a", 0, 0, 0.7104], ["P", "9b", 0.008, 0.2812, 0.1056], ["P", "9b", 0.0532, 0.668, 0.2733], ["O", "9b", 0.0184, 0.1892, 0.1631], ["O", "9b", 0.0213, 0.8257, 0.5492], ["O", "9b", 0.0661, 0.2069, 0.0525], ["O", "9b", 0.0772, 0.2365, 0.7647], ["O", "9b", 0.1468, 0.6751, 0.9289], ["O", "9b", 0.1563, 0.4787, 0.1129], ["O", "9b", 0.1839, 0.735, 0.3245], ["O", "9b", 0.1796, 0.7286, 0.6195]], "relaxed_in": "r²SCAN", "starting_structure": "a guess, made by putting other elements into another crystal's structure, and relaxing or resizing it with learned potentials"}, "ground_state": {"method": "r²SCAN", "program": "dft", "energy_above_hull_meV_per_atom": 0, "magnetic_order": "none"}, "notes_on_the_results": {"notes": ["This run failed a check, so its figures are only in these notes, as calculated, and aren't given as values. The route that was found is so long and so high that it says little of the crystal's own polarisation.", "The polarisation came out as 129 μC/cm², along −c. The polarisation is the change from the reference, a non-polar structure halfway to the reversed crystal, on the one branch that the Berry phase follows over 19 points of a path from there to the crystal, which are interpolated and not relaxed. It is the charge that this route carries, and one that moves other atoms, or turns whole molecules, can give another size or the opposite sign.", "Relaxed with its symmetry held, the reference has space group R32, and came out 504 meV per atom above the crystal.", "With its own axes and origin, it has a = 9.151 Å and c = 17.379 Å, with Ta at 3a (0, 0, 0), Ta at 6c (0, 0, 0.1864), As at 3b (0, 0, 0.5), P at 9d (0.6276, 0, 0), P at 9e (0.3885, 0, 0.5), O at 9d (0.7923, 0, 0), O at 9e (0.222, 0, 0.5), O at 18f (0.0148, 0.1659, 0.1095), O at 18f (0.0449, 0.8406, 0.3801) and O at 18f (0.0839, 0.2249, 0.7679).", "From the reference to the crystal, the crystal's sites move along the polarisation by Ta1 +2.40, Ta2 +1.76, Ta3 −0.36, As +1.86, P1 +0.48, P2 +0.45, O1 +0.47, O2 −0.53, O3 +0.20, O4 +0.65, O5 +0.70, O6 −0.97, O7 +0.36 and O8 −0.88 Å, measured from the mean of the O atoms.", "Barrier to reversal: at most 812 meV per atom, at 50% of the way from the crystal to the reference. The points between the two are interpolated and not relaxed, so the hump may be far smaller or absent on a better path, and another route could be easier. Without the hump, the barrier would be the reference's own height.", "Ideal switching field: at most 326 MV/cm, from the path's steepest slope of the energy against the polarisation, with the whole crystal turning over at once. Real crystals switch at far lower fields, by moving the walls between domains, if they don't break down first.", "The path has a gap at every point that was calculated, and the reference's is 2.62 eV.", "The search found only far references, which take a large shear, or a shift of over 1.2 Å for some atom or 0.56 Å as a root mean square. A real crystal may well not switch by so long a route.", "A path with a barrier of over 300 meV per atom doesn't show that a field could reverse the crystal."]}, "run_times": {"this_property": ["The learned potential PET-OMat, screening of polarisation-switching paths (34 atoms, 6 paths): 76 s on 4 vCPUs (AMD EPYC).", "r²SCAN relaxation, 4 runs (34 atoms): from 8 s (3×3×3 k-mesh, 2 steps) to 70 s (3×3×3 k-mesh, 18 steps) on 16 vCPUs, summing to 1.9 min.", "r²SCAN single point, 2 runs (34 atoms): 14 s (108 k-points) and 20 s (80 k-points) on 16 vCPUs (Intel Xeon).", "r²SCAN single point with band energies, 3 runs (34 atoms, 3×3×3 k-mesh): from 11 s (bands at 14 k-points) to 26 s (bands at 43 k-points) on 16 vCPUs (Intel Xeon), summing to 51 s.", "r²SCAN single point with Berry-phase polarisation (34 atoms, 54 k-points): 17 s on 4 vCPUs (AMD EPYC).", "r²SCAN single point with Berry-phase polarisation, 20 runs (34 atoms, 54 k-points): 6 to 37 s each on 16 vCPUs, summing to 4.2 min.", "Together these used 2.1 vCPU-hours."]}}